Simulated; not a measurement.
{"film": "amorphous In–Ga–Zn oxide (In:Ga:Zn = 4:1:1)", "defect": "a doubly ionised oxygen vacancy", "series": "Oxygen vacancies in whole cells of amorphous In–Ga–Zn oxides, from film to film", "method": "Plane-wave PAW DFT in our DFT code, at the one k-point (¼, ¼, ¼) and at the film's own fixed lattice. r²SCAN found the structures, with the middle of a smooth cutoff at 330 eV in the searches and then at 540 eV. HSE06, DD-PBE0 and HISS are single points at those structures, at 510 eV. DD-PBE0 has 1/ε∞ = 0.257 of exact exchange, by the film's calculated ε∞, and HISS is a double range-separated hybrid. An even number of electrons was relaxed without spin, and then tested for a lower magnetic state in r²SCAN, but not in the hybrids. \"HSE06, relaxed\" has each structure converged again in HSE06. The search alone was at the k-point (½, ½, ½). A site is named by the metals about its O in the perfect film. A vacancy's site is the O's place that is left over when all O are matched to those by the least movement. The vacancy was relaxed at every O, and again with each near O halfway into it. Further starts came from a learned potential, which relaxed nine hard shakes at every O, and annealed the 16 lowest sites for 16 ps at up to 900 K. The neutral vacancy was relaxed at every O and about the lowest ionised forms, with metals drawn together, but had no anneal of its own, which may raise the level. A neutral form counts only if it keeps its electrons, though one that gives them to the conduction band may lie lower. A minimum or a hop wasn't kept if its atoms that move over 0.5 Å (16 or more, for a neutral form) form a chain across the cell, and so join their own images. A glass can relax for good when it's disturbed. So at low or limiting minima the defect was undone and the film relaxed, and any gain of over 0.05 eV was added back there, and at each minimum that is nearer to that film than to the first. That test can miss a gain, so a low site may still owe some of its depth to one. It can also find a gain that a form hadn't taken, which puts that form too high. A vacancy's O was put back in its own place and in other holes, 24 of them for the lowest sites. Hops between those minima were then tried in rounds, the likeliest to carry the flow first, by nudged elastic bands, and each saddle was converged and relaxed down both sides. It gets the lesser of their gains, and lies no lower than either. A converged elastic band also joins its own ends, at its top, and a low one that failed to was run longer, with twice the images. A band can step over a narrow saddle or a gain, or pass through a minimum or a hop that spans the cell, and so may join its ends too low. A minimum's chain across the cell was counted from the first film. But once the search had ended, up to two refused minima of charge +2 were tested further, if they lay over 0.05 eV under the lowest and had no chain as counted from a film that had relaxed for good. Each was kept if it stayed that low after more tests for a gain, and also after allowing for its change against plain vacancies in a cell four times as large. A gain that those tests found was also added back at any kept minimum that is nearer to its film than to every earlier one. The long-range barrier is the top of the lowest way that was found from a site to its own periodic image, over the cell's lowest site, without the zero-point energy. The diffusivity D is that of one defect in equilibrium on the whole periodic network, as the mean of three axes. The search aims at the lowest way in any direction, so D is often that of one channel, which repeats from cell to cell. Rates are from harmonic transition-state theory with quantum modes and no thermal expansion, times Skodje and Truhlar's tunnelling factor for a parabolic barrier. A prefactor is one saddle's rate divided by exp(−barrier/kT), so it includes the zero-point energy, which the barrier leaves out. Every method's rate has r²SCAN's prefactor, in which any other mode within 15 cm⁻¹ of zero counts as 15. The modes are the whole cell's, at the search's settings. A site's share of the time includes its vibrations' free energy, and a rate from the lowest site counts only for that site's share. Only the sites and saddles that matter most were converged at 540 eV, and have their own hybrids and modes. The rest keep the search's energies, moved as those moved on average, though a hybrid can reorder them by a few tenths of an eV. A linear fit of ours, of the hybrids' energies to interatomic distances, then picked any further minima of charge +2 that a hybrid might put under the lowest, and up to three of those were converged too. One was passed over if it lay in another relaxed film, or if its own or a neighbour's undoing showed a gain in r²SCAN, or by that fit one of over half its depth in a hybrid. No value is the fit's. It also picked saddles to converge, where their assumed heights made a hybrid's way across seem too low or too high. A step's free energy is never taken as lower than that of either end. Where unconverged minima more than halved D in that way, the weightiest were converged too. A missed hop would make D too low, and a missed deeper site too high. A real film also has rarer and deeper sites than one cell, and other defects that trap, so fewer defects should move more slowly there. A formation energy has the Fermi level at the same method's conduction edge, with the atoms at rest, counts O from ½O₂ and H from ½H₂, and has Kumagai and Oba's correction for a charge's images, as the mean over the cell's converged structures at that charge. The level is the Fermi level at which the lowest forms that were found at the two charges tie, wherever they lie in the cell. It's counted from that edge, so one in the gap is negative. D is the vacancy's, as the net flow of O that it carries, and not a tracer's. D at the edge is for the Fermi level at the conduction edge, if the ionised vacancy freely becomes the cell's lowest neutral one, which is assumed not to move. That one's hops would raise it, and a lower neutral form would lower it. It leaves out the charge +1, and the change in vibrations between those two. In, Ga and Zn count as bonded to O within 2.65, 2.35 and 2.5 Å, and to H within 2.45, 2.2 and 2.25. A bond to O is broken or made if it passes that by 0.15 Å on both sides.", "film's_making": "The film is modelled by 7 cubic, periodic and stoichiometric cells of 174 atoms, with no surface and no hydrogen of their own. A learned potential cooled each from a melt, at 10 K/ps from 1,900 to 700 K, at no pressure. 1 more of this film's cells was dropped for beginning to crystallise. r²SCAN relaxed the cells to zero pressure, though a cube keeps a shear stress of about 1 GPa, and aged them: it put a vacancy (neutral, and +2) or a proton at each O, or a hydride beside each metal atom, relaxed, undid that and relaxed again, and kept any form that was over 0.04 eV lower with no O–O or metal–metal bond. A wider search can still find lower ones. A sputtered or ALD film isn't made so, and its structure may differ.", "known_errors": "An ionised vacancy's change fills much of so small a cell, so one cell's figures are rough. In six cells of different compositions, r²SCAN's search went on with more starts at every O, about 65% more hops and a longer anneal at 1,000 K. That found a lower way across in three, by 0.10 to 0.32 eV, and moved the barrier by 0.13 eV (root mean square; 9%) and D at 300 °C by 0.9 of a decade. In 12 cells the lowest site and the two weightiest saddles were converged again in a cell eight times as large, in r²SCAN at the lower cutoff and with no new search. The heights of 19 saddles moved by 0.27 eV (root mean square; 19% of the mean barrier), and by up to 0.8, while 5 didn't converge. None of those cells was of lowered density. A minimum that is nearer to several relaxed films than to the first takes the greatest of their gains, which may be too much. At the search's own sites every method takes r²SCAN's gain, which the lowest has in about a third of the cells. Some of a site's depth in a hybrid may be a gain of the film's that r²SCAN lacks. The remaining tests were of single hops in such films. At the full cutoff and with opposite finite differences, 12 hops' r²SCAN prefactors moved by 0.08 of a decade (root mean square; 20%), but the harmonic approximation itself wasn't tested. At the same structures, 31 r²SCAN barriers differed in VASP by 0.05 eV (root mean square; 6%). Against the RPA at the same structures, 36 barriers of defects with H were on average 12% lower in r²SCAN, and 7 to 8% in HSE06 and DD-PBE0, while HISS's scattered by 12%. For 24 of bare vacancies, the root mean square difference was 5% in HSE06 and DD-PBE0, 10% in r²SCAN and 14% in HISS.", "lab_check": "We found no measured barrier or rate that is known to be this defect's, so these values are unchecked. Models of films' anneals and transistors' drift that were built on like calculations have missed their tests against measurements.", "cell": {"name": "cell 6", "atoms": "In48 Ga12 Zn12 O102", "side_Å": 13.17, "film's_density_g/cm³": 6.37, "defects_per_cm³": "4e+20"}, "search": "750 relaxations and 630 tried hops gave 572 minima and 300 saddles that were kept. Of those, 7 sites and 5 tops were converged at 540 eV and kept, which in r²SCAN at 300 °C have 96% of the defect's time and 52% of the resistance. The main ones are given.", "lowest_sites": [{"site": "O 157 (In2Zn)", "film's_change": {"furthest_move": "In by 2.01 Å", "move_over_0.5_Å": "6 In, 11 O and 1 Zn", "bonds_broken": "6 In–O and 1 Ga–O", "bonds_made": "8 In–O and 1 Zn–O"}, "over_the_lowest_eV": {"r²SCAN": 0.0, "HSE06": 0.19, "DD-PBE0": 0.18, "HISS": 0.52, "HSE06, relaxed": 0.17}, "share_of_the_defect's_time_in_r²SCAN": {"100 °C": "80%", "400 °C": "45%"}}, {"site": "O 75 (In3Ga)", "film's_change": {"furthest_move": "In by 1.77 Å", "move_over_0.5_Å": "7 In, 1 Ga, 10 O and 2 Zn", "bonds_broken": "11 In–O and 2 Zn–O", "bonds_made": "10 In–O, 1 Ga–O and 1 Zn–O"}, "over_the_lowest_eV": {"r²SCAN": 0.02, "HSE06": 0.01, "DD-PBE0": 0.0, "HISS": 0.09, "HSE06, relaxed": 0.01}, "share_of_the_defect's_time_in_r²SCAN": {"100 °C": "9%", "400 °C": "12%"}}, {"site": "O 75 (In3Ga)", "film's_change": {"furthest_move": "In by 1.60 Å", "move_over_0.5_Å": "7 In, 16 O, 1 Ga and 2 Zn", "bonds_broken": "12 In–O, 1 Ga–O and 3 Zn–O", "bonds_made": "12 In–O, 1 Ga–O and 2 Zn–O"}, "over_the_lowest_eV": {"r²SCAN": 0.06, "HSE06": 0.03, "DD-PBE0": 0.01, "HISS": 0.0, "HSE06, relaxed": 0.05}, "share_of_the_defect's_time_in_r²SCAN": {"100 °C": "0%", "400 °C": "1%"}}, {"site": "O 92 (In3)", "film's_change": {"furthest_move": "O by 1.43 Å", "move_over_0.5_Å": "9 O, 1 Zn and 3 In", "bonds_broken": "8 In–O and 2 Zn–O", "bonds_made": "7 In–O and 1 Zn–O"}, "over_the_lowest_eV": {"r²SCAN": 0.07, "HSE06": 0.0, "DD-PBE0": 0.0, "HISS": 0.13, "HSE06, relaxed": 0.0}, "share_of_the_defect's_time_in_r²SCAN": {"100 °C": "0%", "400 °C": "0%"}}, {"site": "O 127 (In3)", "film's_change": {"furthest_move": "In by 1.47 Å", "move_over_0.5_Å": "2 In, 2 Zn and 4 O", "bonds_broken": "3 In–O, 1 Ga–O and 3 Zn–O", "bonds_made": "5 In–O and 2 Zn–O"}, "over_the_lowest_eV": {"r²SCAN": 0.13, "HSE06": 0.23, "DD-PBE0": 0.24, "HISS": 0.56, "HSE06, relaxed": 0.18}, "share_of_the_defect's_time_in_r²SCAN": {"100 °C": "7%", "400 °C": "28%"}}], "lowest_way_across_in_r²SCAN": {"steps": 8, "sites": "O 111 (In3Ga), O 165 (In2Ga), O 127 (In3), O 130 (In2Ga), O 111 (In3Ga)"}, "limiting_steps": [{"step": "the film rearranges about the defect", "top": "a saddle", "sites": ["In2Ga", "In3Ga"], "film's_change": {"furthest_move": "O by 1.13 Å", "move_over_0.5_Å": "2 O", "bonds_broken": "1 Ga–O and 1 Zn–O", "bonds_made": "3 In–O and 1 Zn–O"}, "imaginary_wavenumber_cm⁻¹": 128, "over_the_lowest_site_eV": {"HSE06": 0.97, "DD-PBE0": 0.99, "HISS": 1.4}, "prefactor_from_r²SCAN's_lowest_site_THz": {"100 °C": 16.0, "200 °C": 17.0, "300 °C": 18.0, "400 °C": 19.0}, "share_of_the_network's_resistance_in_r²SCAN": {"100 °C": "48%", "400 °C": "33%"}, "sets_the_barrier_in": ["r²SCAN"], "notes": ["Here or in a minimum beside it the film itself has relaxed for good, for which 0.02 eV, from the search, was added to every method's energy."]}, {"step": "the film rearranges about the defect", "top": "a saddle", "sites": ["In2Ga", "In4"], "O_moves_Å": 1.28, "film's_change": {"furthest_move": "O by 1.28 Å", "move_over_0.5_Å": "1 O and 1 In", "bonds_broken": "1 In–O", "bonds_made": "1 In–O"}, "moving_O's_metals": "In at 2.00 Å (5 O), In at 2.06 Å (6 O)", "imaginary_wavenumber_cm⁻¹": 141, "over_the_lowest_site_eV": {"r²SCAN": 0.74, "DD-PBE0": 0.79, "HSE06, relaxed": 0.73}, "prefactor_from_r²SCAN's_lowest_site_THz": {"100 °C": 8.7, "200 °C": 10.0, "300 °C": 12.0, "400 °C": 12.0}, "share_of_the_network's_resistance_in_r²SCAN": {"100 °C": "8%", "400 °C": "15%"}, "notes": ["Here or in a minimum beside it the film itself has relaxed for good, for which 0.16 eV, from the search, was added to every method's energy."]}, {"step": "the film rearranges about the defect", "top": "a saddle", "sites": ["In3"], "film's_change": {"furthest_move": "O by 1.53 Å", "move_over_0.5_Å": "7 O, 2 In, 1 Zn and 1 Ga", "bonds_broken": "6 In–O, 2 Ga–O and 1 Zn–O", "bonds_made": "6 In–O and 1 Zn–O"}, "moving_O's_metals": "Ga at 1.79 Å (5 O), In at 2.03 Å (5 O)", "imaginary_wavenumber_cm⁻¹": 172, "over_the_lowest_site_eV": {"r²SCAN": 0.83}, "prefactor_from_r²SCAN's_lowest_site_THz": {"100 °C": 280.0, "200 °C": 250.0, "300 °C": 240.0, "400 °C": 230.0}, "share_of_the_network's_resistance_in_r²SCAN": {"100 °C": "2%", "400 °C": "2%"}, "sets_the_barrier_in": ["HSE06", "DD-PBE0", "HISS", "HSE06, relaxed"]}], "its_range_across_methods": {"eV": 0.81, "percent_of_their_mean": 70}, "plainly_relaxed_vacancies_over_the_lowest_site_in_r²SCAN_eV": {"least": 0.1, "median": 1.41}, "level_(+2/0)_between_the_lowest_forms,_from_the_conduction_edge_eV": {"r²SCAN": 0.48, "HSE06": 0.38, "DD-PBE0": 0.06, "HISS": 0.25, "HSE06, relaxed": 0.28}, "notes": ["The defect was undone at 44 minima of charge +2, and gains of up to 0.85 eV were added back at 70 of all 572.", "At 1 of these sites and saddles the modes failed, or didn't suit a minimum or a saddle, so the others' stand in.", "At 1 of the converged sites and tops the run in relaxed HSE06 failed or moved away, so the HSE06 single point stands in, plus the others' mean change on relaxing."], "run_times": ["rough r²SCAN relaxations of a search, in our DFT code, 163 runs (174 atoms): 62 to 1,481 s each on 4 vCPUs (AMD EPYC, Intel Xeon).", "rough r²SCAN searches for saddles, from guesses or nudged elastic bands, with their descents, in our DFT code, 264 runs (173 atoms): 261 to 5,810 s each on 4 vCPUs (AMD EPYC, Intel Xeon).", "r²SCAN relaxation and single point, in our DFT code, 7 runs (173 atoms): 170 to 783 s each on 8 vCPUs (AMD EPYC, Intel Xeon).", "single points in HSE06, DD-PBE0, HISS, with the search for lower states, in our DFT code, 11 runs (173 atoms): 678 to 2,390 s each on 16 vCPUs (AMD EPYC, Intel Xeon).", "HSE06 relaxation and single point, in our DFT code, 6 runs (173 atoms): 507 to 2,265 s each on 16 vCPUs (AMD EPYC, Intel Xeon).", "the whole cell's rough r²SCAN force constants, by finite differences, in our DFT code, 12 runs (173 atoms): 7,358 to 17,137 s each on 4 vCPUs (AMD EPYC, Intel Xeon).", "HSE06 relaxation and single point, in our DFT code (173 atoms): 26 s on one H100.", "r²SCAN saddle search and single point, in our DFT code, 5 runs (173 atoms): 226 to 710 s each on 8 vCPUs (AMD EPYC, Intel Xeon).", "single points in HSE06, DD-PBE0, HISS, with the search for lower states, in our DFT code (173 atoms): 43 s on one H100.", "HSE06 saddle search and single point, in our DFT code, 5 runs (173 atoms): 896 to 4,796 s each on 16 vCPUs (AMD EPYC, Intel Xeon).", "the molecule O₂ in each method, in our DFT code (2 atoms): 58 s on one H200."]}